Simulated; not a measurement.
{"material": "C222₁ Y₃TaO₇(110) on R-3m GeSb₂Te₄(0001)", "family": "junctions of semiconductors and insulators", "design": {"substrate": "GeSb2Te4", "film": "Y3TaO7", "fit": 1}, "method": "One abrupt interface between two stoichiometric slabs in vacuum, at 0 K, with the film strained to the substrate. Indices are on the axes of each space group's standard setting. Each crystal was relaxed beforehand in r²SCAN+rVV10 in VASP. The learned potential PET-MAD ranked its faces and endings, and with D3 chose the arrangement, and but for magnetic metals and some other magnets set the film's thinning and inner displacements and each slab's far face, which DFT holds as they are. r²SCAN+rVV10 in our DFT code (PAW, 480 eV, dipole correction) relaxed up to 6 Å on each side of the interface, and the same atoms of each slab alone, for up to three pairs of endings. The values are those of the pair with the highest work of separation less the cost of its two cuts, which is the potential's less what the bare slabs gain in DFT. Band edges are those of the unstrained bulk crystals in HSE06, plus any spin–orbit shift, lined up by the atoms' potentials in each slab's middle, and followed to the interface along any field there. The spin–orbit shifts of GeSb₂Te₄ are HSE06's own, on that build. They're how far the whole zone's edges move, against the mean potential, when the coupling is turned on. The spin–orbit shifts of Y₃TaO₇ are from r²SCAN in VASP.", "check_against_measurements": {"summary": "The valence offsets were compared with published measurements on 103 pairs, whatever face was measured, and the conduction offsets on 40, many of them derived from measured gaps. They were 0.91 and 0.93 eV off (root mean square). Half of the valence offsets were within 0.38 eV, but 19 missed by over 1 eV, and the worst by 3.9 eV. Sorted afterwards, those with a face that is said to be made neutral by a partly filled plane, or with a warning of a field, did no better than predicting no change, and those with a gap of over 6 eV were about 1.2 eV off. The work and the dipole are unchecked. About a fifth of the library was added after this comparison: most of its magnets, ordered alloys and semimetals, every crystal of over 24 atoms, and those with Pr, Nd or a noble gas.", "properties": {"valence offset": {"bar": "missed, with a mean error in a change of 0.92 eV, against a bar of 0.35 and 1.76 for predicting no change", "least_change_taken_as_resolved": "0.95 eV"}, "conduction offset": {"bar": "missed, with a mean error in a change of 0.70 eV, against a bar of 0.35 and 1.42 for predicting no change", "least_change_taken_as_resolved": "0.95 eV"}}}, "known_limit": "Our DFT code often warns that a k-mesh, which is shifted off Γ, lacks the crystal's symmetry. For 107 bulk crystals with that warning, the HSE06 gaps were within 0.1 eV of VASP's. Its effect on the slabs is untested.", "warnings": ["GeSb₂Te₄ is a small ordered cell, which stands for a crystal whose mixed atoms are usually disordered. Its gap and band edges may differ from a random one's by a few tenths of an eV.", "Nothing tests how far the two crystals would react in time, or whether this interface could be grown. Other faces, endings or oxygen contents can give very different values."], "caution": "Some of these results are doubtful; see the notes after them.", "substrate": {"formula": "GeSb2Te4", "space_group": "R-3m", "lattice_lengths_A": [4.26, 4.26, 41.25], "face": "(0001)", "cells_in_the_ending": 1, "outer_planes_before_relaxing": "Te, Sb at 1.7 Å", "on_the_relaxed_bare_face": "each element's outermost atom lies at a depth of 0.0 Å for Te, 1.7 Å for Sb and 5.4 Å for Ge", "hse06_gap_eV": 0.12, "r2scan_rvv10_gap_without_spin_orbit_coupling_eV": 0.31, "spin_orbit_coupling_included": true, "bare_ionisation_energy_eV": 4.59, "bare_electron_affinity_eV": 4.46}, "film": {"formula": "Y3TaO7", "space_group": "C222_1", "lattice_lengths_A": [7.451, 10.467, 7.424], "face": "(110)", "cells_in_the_ending": 1, "outer_planes_before_relaxing": "O, O₃ at 1.5 Å, Y₂Ta₂ at 1.9 Å, O₃ at 2.3 Å (the cut goes through a plane of O₂, and leaves it partly filled, with O)", "on_the_relaxed_bare_face": "each element's outermost atom lies at a depth of 0.0 Å for O, 1.5 Å for Ta and 1.6 Å for Y", "note": "The lattice lengths are the unstrained crystal's, and the bare levels the strained film's.", "hse06_gap_eV": 5.07, "r2scan_rvv10_gap_without_spin_orbit_coupling_eV": 4.06, "spin_orbit_coupling_included": true, "bare_ionisation_energy_eV": 7.87, "bare_electron_affinity_eV": 2.81}, "fit": "2 cells of Y₃TaO₇(110) on 6 of GeSb₂Te₄(0001), with [001] along [10-10], in 94.3 Å² and 216 atoms; the film is strained by −0.5% and −0.6% in the plane and +0.6% along its normal", "values": {"valence_offset_eV": -3.06, "conduction_offset_eV": 1.88, "work_of_separation_J_per_m2": 0.39, "shortest_distance_across_A": 2.8, "interface_dipole_eV": 0.23, "alignment": "straddling (type I), with the lower conduction edge in GeSb₂Te₄ and the higher valence edge in GeSb₂Te₄"}, "standard_errors": {"valence_offset_eV": 0.27, "conduction_offset_eV": 0.27, "interface_dipole_eV": 0.09, "shortest_distance_across_A": 0.03}, "definitions": {"valence_offset_eV": "The film's valence edge less the substrate's.", "conduction_offset_eV": "The film's conduction edge less the substrate's.", "work_of_separation_J_per_m2": "The energy to part the interface into two relaxed slabs, with the film still strained.", "shortest_distance_across_A": "The shortest distance between an atom of the substrate and one of the film.", "interface_dipole_eV": "How far joining raises the film's levels against the substrate's, from where a common vacuum level puts them.", "standard_errors": "Rough allowances for tied endings, a field in a slab, charge in r²SCAN's bands or a semimetal's gap on the k-mesh. They aren't statistical, and leave out the method's own error."}, "search": ["the learned potential PET-MAD, with D3's dispersion, relaxed 32 placings of 2 pairs of endings, and has a work of separation of 0.38 J/m² for this one", "GeSb₂Te₄ ends, before relaxing and in one cell of its face, in Te, Sb at 1.7 Å", "Y₃TaO₇ ends, before relaxing and in one cell of its face, in O, O₃ at 1.5 Å, Y₂Ta₂ at 1.9 Å, O₃ at 2.3 Å (the cut goes through a plane of O₂, and leaves it partly filled, with O)", "Y₃TaO₇ is chiral, and the search may have laid it in either hand"], "other_endings": ["in the same DFT with Y₃TaO₇ ending in O₃, Y₂ at 0.9 Å, Y₂ at 1.2 Å, O₃ at 1.9 Å (the cut goes through a plane of O₄, and leaves it partly filled, with O₃), which ranks 0.00 J/m² behind: valence offset −2.52 eV, conduction offset +2.42 eV, dipole +0.04 eV and work of separation 0.39 J/m², with a bare ionisation energy of 7.15 eV for Y₃TaO₇ and O–Te nearest across (its joined cell's furthest atom, of O, moved 0.28 Å)", "another pair of endings ties with the first, in this ranking or in the potential's alone, so its values could have come first"], "bonding": "shortest distance across 2.80 Å (O–Te, the film's atom first); contacts within 1.17 times their covalent radii and 0.7 Å of both atoms' shortest: Y–Te 3.2 per nm² at 3.51–3.56 Å", "structure": {"cell_A": [[0.0, 7.378, 0.0], [-12.78, 0.0, 0.0], [0.0, 0.0, 57.6]], "symbols": "Te Sb Te Ge Te Sb Te Te Sb Te Ge Te Sb Te Te Sb Te Ge Te Sb Te Te Sb Te Ge Te Sb Te Te Sb Te Ge Te Sb Te Te Sb Te Ge Te Sb Te Te Sb Te Ge Te Sb Te Te Sb Te Ge Te Sb Te Te Sb Te Ge Te Sb Te Te Sb Te Ge Te Sb Te Te Sb Te Ge Te Sb Te Te Sb Te Ge Te Sb Te O O O Y Y Y Y O O O O O O O Ta Y Y Ta O O O O O O O Y Y Y Y O O O O O O O Ta Y Y Ta O O O O O O O Y Y Y Y O O O O O O O Ta Y Y Ta O O O O O O O Y Y Y Y O O O O O O O Ta Y Y Ta O O O O O O O Y Y Y Y O O O O O O O Ta Y Y Ta O O O O O O O Y Y Y Y O O O O O O O Ta Y Y Ta O O O O", "substrate_atoms": 84, "positions_from_the_learned_potential_A": [[-8.52, 2.46, 6.71], [-6.38, 1.23, 8.41], [-8.52, 0.0, 10.42], [-8.52, 2.46, 12.08], [-6.39, 1.23, 13.77], [-6.39, 3.69, 15.78], [-8.52, 2.46, 17.48], [-6.39, 1.23, 20.43], [-8.52, 0.0, 22.13], [-8.52, 2.46, 24.14], [-6.39, 1.23, 25.83], [-6.36, 3.67, 27.5], [-8.54, 2.46, 29.49], [-6.47, 1.2, 31.21], [-10.65, 6.15, 6.71], [-8.51, 4.92, 8.41], [-10.65, 3.69, 10.42], [-10.65, 6.15, 12.08], [-8.52, 4.92, 13.77], [-8.52, 7.38, 15.78], [-10.65, 6.15, 17.48], [-8.52, 4.92, 20.43], [-10.65, 3.69, 22.13], [-10.65, 6.15, 24.14], [-8.52, 4.92, 25.83], [-8.54, 7.34, 27.52], [-10.67, 6.19, 29.47], [-8.48, 4.89, 31.2], [-4.26, 2.46, 6.71], [-2.12, 1.23, 8.41], [-4.26, 0.0, 10.42], [-4.26, 2.46, 12.08], [-2.13, 1.23, 13.77], [-2.13, 3.69, 15.78], [-4.26, 2.46, 17.48], [-2.13, 1.23, 20.43], [-4.26, 0.0, 22.13], [-4.26, 2.46, 24.14], [-2.13, 1.23, 25.83], [-2.16, 3.69, 27.5], [-4.26, 2.52, 29.5], [-2.06, 1.2, 31.17], [-6.39, 6.15, 6.71], [-4.25, 4.92, 8.41], [-6.39, 3.69, 10.42], [-6.39, 6.15, 12.08], [-4.26, 4.92, 13.77], [-4.26, 7.38, 15.78], [-6.39, 6.15, 17.48], [-4.26, 4.92, 20.43], [-6.39, 3.69, 22.13], [-6.39, 6.15, 24.14], [-4.26, 4.92, 25.83], [-4.3, 0.08, 27.46], [-6.39, 6.16, 29.55], [-4.16, 5.05, 31.2], [-12.78, 2.46, 6.71], [-10.64, 1.23, 8.41], [-12.78, 0.0, 10.42], [-12.78, 2.46, 12.08], [-10.65, 1.23, 13.77], [-10.65, 3.69, 15.78], [-12.78, 2.46, 17.48], [-10.65, 1.23, 20.43], [-12.78, 0.0, 22.13], [-12.78, 2.46, 24.14], [-10.65, 1.23, 25.83], [-10.64, 3.66, 27.43], [-0.0, 2.47, 29.49], [-10.66, 1.18, 31.11], [-2.13, 6.15, 6.71], [-12.77, 4.92, 8.41], [-2.13, 3.69, 10.42], [-2.13, 6.15, 12.08], [-0.0, 4.92, 13.77], [-0.0, 7.38, 15.78], [-2.13, 6.15, 17.48], [-0.0, 4.92, 20.43], [-2.13, 3.69, 22.13], [-2.13, 6.15, 24.14], [-0.0, 4.92, 25.83], [-12.72, 0.01, 27.46], [-2.16, 6.16, 29.48], [-0.17, 4.93, 31.16], [-4.49, 6.5, 50.89], [-7.63, 0.98, 50.74], [-7.59, 4.75, 50.54], [-5.52, 0.9, 50.17], [-2.46, 6.55, 50.03], [-2.01, 2.85, 49.68], [-5.6, 4.97, 49.75], [-3.48, 1.12, 49.1], [-3.58, 4.48, 49.13], [-6.24, 2.67, 48.9], [-6.22, 6.88, 48.73], [-8.4, 3.06, 47.36], [-5.98, 4.7, 47.29], [-8.44, 6.25, 47.35], [-6.57, 6.53, 46.86], [-3.15, 0.97, 46.92], [-3.57, 4.63, 46.93], [-6.48, 2.84, 46.88], [-4.63, 2.59, 46.47], [-7.12, 1.0, 46.46], [-4.63, 6.72, 46.39], [-6.81, 3.15, 44.99], [-6.71, 6.34, 44.9], [-3.24, 1.01, 44.7], [-3.31, 4.68, 44.64], [-7.53, 1.05, 44.05], [-4.51, 6.53, 44.01], [-4.29, 2.84, 43.67], [-7.66, 4.74, 43.63], [-5.49, 0.99, 43.04], [-5.56, 4.7, 42.98], [-8.48, 2.65, 42.79], [-8.39, 6.84, 42.69], [-4.17, 3.03, 41.28], [-8.05, 4.69, 41.21], [-4.12, 6.21, 41.1], [-2.26, 6.53, 40.79], [-5.23, 0.94, 40.8], [-5.66, 4.62, 40.78], [-2.24, 2.85, 40.78], [-6.77, 2.52, 40.47], [-2.84, 1.0, 40.37], [-6.72, 6.72, 40.29], [-2.51, 3.15, 38.88], [-2.41, 6.34, 38.79], [-5.33, 1.03, 38.6], [-5.41, 4.66, 38.54], [-3.23, 1.09, 37.94], [-6.62, 6.53, 37.96], [-6.39, 2.82, 37.6], [-3.36, 4.7, 37.52], [-7.64, 0.87, 36.86], [-7.63, 4.81, 36.76], [-4.18, 2.68, 36.71], [-4.32, 6.81, 36.69], [-6.37, 2.86, 35.41], [-3.73, 4.73, 35.19], [-6.15, 6.17, 34.51], [-4.32, 6.6, 34.85], [-7.32, 0.93, 34.65], [-7.66, 4.52, 34.6], [-4.44, 2.89, 34.64], [-2.54, 2.6, 34.21], [-4.87, 1.0, 34.31], [-2.51, 6.8, 34.22], [-5.34, 3.64, 33.24], [-10.88, 6.5, 50.89], [-1.24, 0.98, 50.74], [-1.2, 4.75, 50.54], [-11.91, 0.9, 50.17], [-8.85, 6.55, 50.03], [-8.4, 2.85, 49.68], [-11.99, 4.97, 49.75], [-9.87, 1.12, 49.1], [-9.97, 4.48, 49.13], [-12.63, 2.67, 48.9], [-12.61, 6.88, 48.73], [-2.01, 3.06, 47.36], [-12.37, 4.7, 47.29], [-2.05, 6.25, 47.35], [-0.18, 6.53, 46.86], [-9.54, 0.97, 46.92], [-9.96, 4.63, 46.93], [-0.09, 2.84, 46.88], [-11.02, 2.59, 46.47], [-0.73, 1.0, 46.46], [-11.02, 6.72, 46.39], [-0.42, 3.15, 44.99], [-0.32, 6.34, 44.9], [-9.63, 1.01, 44.7], [-9.7, 4.68, 44.64], [-1.14, 1.05, 44.05], [-10.9, 6.53, 44.01], [-10.68, 2.84, 43.67], [-1.27, 4.74, 43.63], [-11.88, 0.99, 43.04], [-11.95, 4.7, 42.98], [-2.09, 2.65, 42.79], [-2.0, 6.84, 42.69], [-10.56, 3.03, 41.28], [-1.66, 4.69, 41.21], [-10.51, 6.21, 41.1], [-8.65, 6.53, 40.79], [-11.62, 0.94, 40.8], [-12.05, 4.62, 40.78], [-8.63, 2.85, 40.78], [-0.38, 2.52, 40.47], [-9.23, 1.0, 40.37], [-0.33, 6.72, 40.29], [-8.9, 3.15, 38.88], [-8.8, 6.34, 38.79], [-11.75, 1.04, 38.59], [-11.81, 4.67, 38.52], [-9.65, 1.09, 37.93], [-0.21, 6.55, 37.96], [-12.73, 2.86, 37.46], [-9.74, 4.7, 37.5], [-1.21, 0.94, 36.78], [-1.25, 4.81, 36.75], [-10.59, 2.68, 36.7], [-10.73, 6.78, 36.7], [-12.72, 3.01, 35.17], [-10.07, 4.72, 35.17], [-12.52, 6.14, 34.42], [-10.71, 6.59, 34.85], [-0.94, 1.0, 34.58], [-1.4, 4.64, 34.6], [-10.73, 2.9, 34.53], [-8.85, 2.51, 34.26], [-11.3, 1.0, 34.36], [-8.94, 6.82, 34.18], [-11.17, 3.56, 32.92]], "relaxed_positions_A": [[-8.52, 2.46, 6.71], [-6.38, 1.23, 8.41], [-8.52, 0.0, 10.42], [-8.52, 2.46, 12.08], [-6.39, 1.23, 13.77], [-6.39, 3.69, 15.78], [-8.52, 2.46, 17.48], [-6.39, 1.23, 20.43], [-8.52, 0.0, 22.13], [-8.52, 2.46, 24.14], [-6.39, 1.23, 25.83], [-6.36, 3.69, 27.55], [-8.53, 2.47, 29.52], [-6.44, 1.25, 31.24], [-10.65, 6.15, 6.71], [-8.51, 4.92, 8.41], [-10.65, 3.69, 10.42], [-10.65, 6.15, 12.08], [-8.52, 4.92, 13.77], [-8.52, 7.38, 15.78], [-10.65, 6.15, 17.48], [-8.52, 4.92, 20.43], [-10.65, 3.69, 22.13], [-10.65, 6.15, 24.14], [-8.52, 4.92, 25.83], [-8.53, 7.36, 27.54], [-10.66, 6.22, 29.45], [-8.51, 4.91, 31.23], [-4.26, 2.46, 6.71], [-2.12, 1.23, 8.41], [-4.26, 0.0, 10.42], [-4.26, 2.46, 12.08], [-2.13, 1.23, 13.77], [-2.13, 3.69, 15.78], [-4.26, 2.46, 17.48], [-2.13, 1.23, 20.43], [-4.26, 0.0, 22.13], [-4.26, 2.46, 24.14], [-2.13, 1.23, 25.83], [-2.16, 3.68, 27.52], [-4.25, 2.52, 29.46], [-2.04, 1.22, 31.21], [-6.39, 6.15, 6.71], [-4.25, 4.92, 8.41], [-6.39, 3.69, 10.42], [-6.39, 6.15, 12.08], [-4.26, 4.92, 13.77], [-4.26, 7.38, 15.78], [-6.39, 6.15, 17.48], [-4.26, 4.92, 20.43], [-6.39, 3.69, 22.13], [-6.39, 6.15, 24.14], [-4.26, 4.92, 25.83], [-4.3, 0.06, 27.49], [-6.39, 6.18, 29.6], [-4.17, 5.03, 31.25], [-12.78, 2.46, 6.71], [-10.64, 1.23, 8.41], [-12.78, 0.0, 10.42], [-12.78, 2.46, 12.08], [-10.65, 1.23, 13.77], [-10.65, 3.69, 15.78], [-12.78, 2.46, 17.48], [-10.65, 1.23, 20.43], [-12.78, 0.0, 22.13], [-12.78, 2.46, 24.14], [-10.65, 1.23, 25.83], [-10.64, 3.68, 27.46], [-0.0, 2.47, 29.51], [-10.66, 1.2, 31.14], [-2.13, 6.15, 6.71], [-12.77, 4.92, 8.41], [-2.13, 3.69, 10.42], [-2.13, 6.15, 12.08], [0.0, 4.92, 13.77], [0.0, 7.38, 15.78], [-2.13, 6.15, 17.48], [0.0, 4.92, 20.43], [-2.13, 3.69, 22.13], [-2.13, 6.15, 24.14], [0.0, 4.92, 25.83], [-12.73, 0.01, 27.47], [-2.12, 6.16, 29.56], [-0.12, 4.92, 31.22], [-4.49, 6.5, 50.9], [-7.64, 0.98, 50.75], [-7.6, 4.75, 50.55], [-5.53, 0.9, 50.18], [-2.46, 6.55, 50.05], [-2.02, 2.85, 49.69], [-5.61, 4.97, 49.76], [-3.49, 1.12, 49.11], [-3.59, 4.48, 49.14], [-6.25, 2.67, 48.91], [-6.22, 6.87, 48.74], [-8.41, 3.06, 47.37], [-5.99, 4.7, 47.3], [-8.44, 6.25, 47.36], [-6.57, 6.53, 46.87], [-3.15, 0.97, 46.93], [-3.58, 4.63, 46.94], [-6.49, 2.84, 46.9], [-4.64, 2.59, 46.48], [-7.13, 1.0, 46.47], [-4.64, 6.72, 46.4], [-6.82, 3.15, 45.0], [-6.72, 6.34, 44.91], [-3.25, 1.01, 44.71], [-3.31, 4.68, 44.65], [-7.54, 1.05, 44.07], [-4.52, 6.53, 44.03], [-4.3, 2.84, 43.68], [-7.67, 4.74, 43.64], [-5.5, 0.99, 43.06], [-5.57, 4.7, 42.99], [-8.49, 2.65, 42.8], [-8.4, 6.83, 42.71], [-4.18, 3.03, 41.3], [-8.06, 4.69, 41.22], [-4.13, 6.21, 41.12], [-2.27, 6.53, 40.8], [-5.24, 0.93, 40.81], [-5.67, 4.62, 40.79], [-2.25, 2.84, 40.79], [-6.78, 2.52, 40.48], [-2.85, 1.0, 40.38], [-6.73, 6.71, 40.3], [-2.52, 3.15, 38.89], [-2.42, 6.34, 38.8], [-5.32, 1.03, 38.62], [-5.41, 4.66, 38.56], [-3.23, 1.1, 37.95], [-6.63, 6.52, 37.97], [-6.41, 2.81, 37.64], [-3.37, 4.71, 37.53], [-7.65, 0.87, 36.9], [-7.63, 4.8, 36.78], [-4.18, 2.69, 36.72], [-4.3, 6.83, 36.71], [-6.38, 2.82, 35.48], [-3.74, 4.74, 35.21], [-6.17, 6.21, 34.59], [-4.32, 6.61, 34.87], [-7.33, 0.91, 34.67], [-7.59, 4.48, 34.59], [-4.46, 2.9, 34.68], [-2.56, 2.61, 34.22], [-4.86, 1.01, 34.3], [-2.51, 6.81, 34.25], [-5.46, 3.69, 33.37], [-10.88, 6.5, 50.9], [-1.25, 0.98, 50.75], [-1.21, 4.75, 50.55], [-11.92, 0.9, 50.18], [-8.85, 6.55, 50.05], [-8.41, 2.85, 49.69], [-12.0, 4.97, 49.76], [-9.88, 1.12, 49.11], [-9.98, 4.48, 49.14], [-12.64, 2.67, 48.91], [-12.61, 6.87, 48.74], [-2.02, 3.06, 47.37], [-12.38, 4.7, 47.3], [-2.05, 6.25, 47.36], [-0.18, 6.53, 46.87], [-9.54, 0.97, 46.93], [-9.97, 4.63, 46.94], [-0.1, 2.84, 46.9], [-11.03, 2.59, 46.48], [-0.74, 1.0, 46.47], [-11.03, 6.72, 46.4], [-0.43, 3.15, 45.0], [-0.33, 6.34, 44.91], [-9.64, 1.01, 44.71], [-9.7, 4.68, 44.65], [-1.15, 1.05, 44.07], [-10.9, 6.53, 44.03], [-10.69, 2.84, 43.68], [-1.28, 4.74, 43.64], [-11.89, 0.99, 43.06], [-11.96, 4.7, 42.99], [-2.1, 2.65, 42.8], [-2.01, 6.83, 42.71], [-10.57, 3.03, 41.3], [-1.67, 4.69, 41.22], [-10.52, 6.21, 41.12], [-8.66, 6.53, 40.8], [-11.63, 0.93, 40.81], [-12.06, 4.62, 40.79], [-8.64, 2.84, 40.79], [-0.39, 2.52, 40.48], [-9.24, 1.0, 40.38], [-0.34, 6.71, 40.3], [-8.91, 3.15, 38.89], [-8.81, 6.34, 38.8], [-11.75, 1.04, 38.61], [-11.81, 4.67, 38.54], [-9.66, 1.08, 37.94], [-0.21, 6.55, 37.96], [-12.72, 2.86, 37.45], [-9.75, 4.7, 37.49], [-1.21, 0.94, 36.8], [-1.26, 4.81, 36.76], [-10.59, 2.69, 36.72], [-10.74, 6.78, 36.71], [-12.72, 3.03, 35.17], [-10.09, 4.72, 35.18], [-12.54, 6.15, 34.44], [-10.72, 6.58, 34.86], [-0.94, 1.01, 34.58], [-1.42, 4.64, 34.61], [-10.72, 2.91, 34.54], [-8.84, 2.51, 34.28], [-11.3, 1.01, 34.4], [-8.95, 6.83, 34.2], [-11.15, 3.55, 32.92]], "largest_force_eV_per_A": 0.07}, "notes_on_the_results": {"warnings": ["Spin–orbit coupling may close or invert GeSb₂Te₄'s gap, so its edges may be out by a few tenths of an eV.", "Y₃TaO₇'s bare levels, and so the dipole, are those of its partly filled plane, and may be far from a real surface's. So may the line-up, where the crystals hardly bond.", "The comparison with measurements had no search of the whole zone, and took every spin–orbit shift from r²SCAN, so it doesn't test how the edges of GeSb₂Te₄ are found here."]}, "run_times": ["structure search with the learned potential PET-MAD and D3 (216 atoms): 462 s on 16 vCPUs (AMD EPYC).", "r²SCAN+rVV10 potentials and edges of a bulk crystal in our DFT code, 2 runs (7 to 22 atoms): 15 to 18 s each on 16 vCPUs (AMD EPYC, Intel Xeon).", "HSE06 band edges of a bulk crystal in our DFT code (7 atoms): 31 s on 16 vCPUs (AMD EPYC).", "HSE06 band edges of a bulk crystal in our DFT code (22 atoms): 13 s on 60 vCPUs (AMD EPYC).", "r²SCAN+rVV10 relaxation of a slab in our DFT code, 5 runs (84 to 216 atoms): 104 to 1,630 s each on 16 vCPUs (AMD EPYC).", "r²SCAN+rVV10 single point of a slab in our DFT code, 5 runs (84 to 216 atoms): 104 to 915 s each on 16 vCPUs (AMD EPYC, Intel Xeon).", "HSE06 band edges of GeSb₂Te₄, at listed points and over the zone, in our DFT code (7 atoms): 35 s on 16 vCPUs (Intel Xeon).", "HSE06 band edges of GeSb₂Te₄ over the zone, without and with spin–orbit coupling, each started from r²SCAN, in our DFT code (7 atoms): 131 s on 16 vCPUs (Intel Xeon).", "HSE06 band edges of Y₃TaO₇, at listed points and over the zone, in our DFT code (22 atoms): 29 s on 16 vCPUs (Intel Xeon)."]}